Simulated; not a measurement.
{"title": "Electromigration barriers: the divacancy in Al5Mo", "crystal": {"formula": "Al5Mo", "structure": "space group R-3c", "space group": "R-3c (167)", "r²SCAN conventional cell's edges in Å, and its angles": [4.904, 4.904, 26.212, 90.0, 90.0, 120.0]}, "method": "Plane-wave PAW DFT in our DFT code, in a periodic cell of 192 sites, at the perfect crystal's lattice at 0 K, with no spin–orbit coupling or zero-point energy. The learned potential PET-MAD proposed the starting structures, and gives none of the values. Structures and vibrations are r²SCAN's, without spin, with 0.25 eV of Gaussian smearing and k-points about 0.22 Å⁻¹ apart. Energies are single points on an interpolated mesh that is three times as fine, extrapolated from 0.15 eV of smearing to none, each with a search for lower electronic and magnetic states at 0.32 Å⁻¹. PBEsol and RPBE take those structures, scaled to their own volumes of the crystal. The smooth cutoff's middle is 450 eV in r²SCAN and 360 eV in the others. Each energy is corrected to zero pressure, by r²SCAN's stress and bulk modulus. The vibrations of form 3 and form 2 were run separately, in 69 minutes on an H100, and aren't among its listed runs.", "lab_check": "This method missed its lab check. The main method differed from the measured values of 12 energies of vacancies' formation and migration by 12% on average; 5 elements' activation energies of self-diffusion by 3% on average; 5 elements' diffusion coefficients at high temperatures by a factor of 6.9 on average (all too low); 7 tracers' activation energies in compounds by 27% on average (5 too high); and 4 tracers' diffusion coefficients in compounds by a factor of 110 on average (all too low). Those are in Al, Co, Cu, Mo, MoSi2, Ni2Si, Ni3Al, NiAl, TiAl and W, and we found no firm value for Ru, Rh or Ir. Only the compounds' tracers were outside our limits. Compounds were taken as exactly stoichiometric, though a slight excess of one element can move their energies by more than these misses.", "our_tests": "In r²SCAN, in five or six crystals of high symmetry, cells of over twice the size moved 24 single defects' formation energies by 2% on average (0.13 eV at most), and 10 vacancies' barriers by 2% (0.08 eV). One of those cells' 9 searches for an interstitial missed its lowest form, by 0.2 eV. Denser k-points moved such energies by under 1% on average, and prefactors by up to threefold. A second search, on another potential, repeated 20 of 20 defects' barriers, and VASP's single points differed on 13 by under 1% on average (0.04 eV at most). A search can still miss a lower form or route. ", "about": "As this defect travels it carries 1 Al atom the other way and 1 Mo atom the other way. A migration barrier is the highest saddle of the lowest route found on which the defect advances without end, over the lowest form that has the same atoms, which needn't lie on that route. How much it carries depends on its number too, so the activation energy adds its formation energy, with atoms taken from or given to the bulk. That is an effective energy at 300 °C, with the chemical potentials that the bulk's single defects set at the exact composition. Rates are from classical harmonic transition-state theory, with the forms in equilibrium with each other, and are poor for barriers under about 0.15 eV. All methods use r²SCAN's vibrations of all the free atoms, in which any mode under 1.0 THz counts as that, but for a saddle's unstable one. Diffusion is that of a walk on the listed hops. A hop with no prefactor of its own takes that of r²SCAN's limiting one, and a form with no vibrations of its own takes the entropy of r²SCAN's lowest. The walk's count of parallel paths can be threefold off. The temperatures stand for a working chip, an accelerated test and the hottest step in making its wiring, at zero pressure. The current's force isn't calculated here. Lengths are in Å, volumes in Å³, charges in e and moments in μB. Directions have three indices. Bader charges are rough, and are left out where the program found their basins unstable.", "search": {"about": "The potential tried hops of near atoms of either element into an empty site, and of two in a chain where one alone fell back. The defect had to stay within about 5 Å across, with at most three further misplaced atoms or empty sites. It sought no saddle over 7 eV. r²SCAN screened the likely hops by single points, and refined the lowest routes by climbing-image elastic bands.", "on the potential": {"forms": 95, "elastic bands": 598}, "in r²SCAN": {"single points": 12, "relaxations": 6, "elastic bands": 6}}, "effective formation energy of its lowest form, eV": {"r²SCAN": 2.05, "PBEsol": 2.07, "RPBE": 1.72, "spread": "0.35 eV, or 18% of their mean size"}, "binding energy of form 1 against its parts far apart (Al vacancy and Mo vacancy), in eV, positive if bound": {"r²SCAN": 0.11, "PBEsol": 0.06, "RPBE": 0.06}, "supercell": [[9.8071, 5.6621, 8.7374], [-9.8071, 5.6621, 8.7374], [0.0, -11.3243, 8.7374]], "perfect crystal, in r²SCAN": {"Al": {}, "Mo": {}}, "forms, with energies over each method's lowest": [{"form": 1, "energy, eV": {"r²SCAN": 0.0, "PBEsol": 0.0, "RPBE": 0.0}, "in r²SCAN": {"parts": [{"part": "Al vacancy", "site's multiplicity and symmetry": "12, 3.", "neighbours": {"Al": "1 at 2.56, 1 at 2.58, 1 at 2.62, 2 at 2.67, 2 at 2.75, 1 at 2.81, 1 at 2.84", "Mo": "2 at 2.93"}, "neighbours in the perfect cell": {"Al": "3 at 2.71, 3 at 2.76, 3 at 2.83", "Mo": "3 at 2.83"}}, {"part": "Mo vacancy", "neighbours": {"Al": "4 at 2.65, 2 at 2.67, 4 at 2.86, 1 at 2.88"}, "neighbours in the perfect cell": {"Al": "6 at 2.71, 6 at 2.83"}}], "the parts' distances from each other": [2.83], "structure": {"elements, in order": "Al159Mo31", "positions": [[-1.6823, 2.835, 10.918], [-3.2135, 5.6658, 15.2893], [-2.4623, 4.2344, 8.6322], [-3.2942, 2.8736, 15.2907], [7.3534, -1.4188, 13.0486], [-1.6218, 5.6094, 10.9044], [-2.4497, 4.2464, 17.5401], [-0.8376, 4.2031, 15.2918], [-4.0635, 4.2784, 10.9089], [-4.9027, -2.8194, 13.1671], [-4.1363, 7.0751, 10.9213], [4.1353, 4.2483, 6.5517], [-4.9135, -2.8336, 17.4166], [4.0618, 1.4622, 6.5513], [4.9065, 2.832, 13.0436], [-4.0666, -1.4628, 19.6612], [4.9072, 2.8341, 8.7961], [6.5183, 2.787, 6.5529], [3.2809, -8.4533, 10.9308], [-7.3533, 1.4166, 13.1704], [3.2034, -5.6675, 10.9276], [1.672, -2.8387, 15.2872], [2.4396, -4.2483, 8.6823], [1.5759, -5.6263, 15.2801], [2.4272, 7.0678, 13.0385], [3.2863, -2.8808, 10.924], [2.4437, -4.2414, 17.5349], [4.0491, -4.2884, 15.2985], [0.8179, -4.2118, 10.9369], [2.4414, -7.0805, 13.1724], [3.2246, 2.8528, 10.9181], [1.6956, 5.6578, 15.3005], [2.4572, 4.2697, 8.6725], [1.613, 2.8632, 15.2941], [-7.3541, -1.417, 13.0471], [3.3291, 5.6752, 10.9389], [2.4566, 4.2419, 17.55], [4.0494, 4.1911, 15.3007], [0.8538, 4.3034, 10.9153], [0.0119, -0.008, 4.4292], [0.7668, -1.4111, 10.9226], [-0.7658, 1.4123, 15.2901], [-0.0011, 0.008, 8.6757], [-0.8501, -1.3845, 15.2825], [0.0047, 0.0018, 21.7824], [0.8375, 1.3835, 10.9159], [-0.003, -0.0063, 17.5311], [1.609, -0.0489, 15.2883], [-1.6127, 0.0456, 10.9259], [-0.0088, -2.8387, 13.1704], [0.7414, 7.0771, 10.9021], [-0.7413, 9.9038, 15.2869], [-0.0207, -2.8468, 17.3894], [-0.8199, 7.1238, 15.2908], [0.0026, -2.8271, 4.3086], [0.8342, -1.4725, 19.6432], [0.0292, 8.4925, 17.5321], [1.6821, 8.4513, 15.27], [-1.6242, -2.8043, 19.6483], [-2.4518, 1.4152, 13.1665], [-1.6864, -0.0063, 19.6606], [6.5721, -2.8373, 15.309], [-2.453, 1.4132, 17.4148], [6.5143, -5.6167, 15.2946], [-2.3945, 1.4132, 4.2969], [-1.6032, 2.7824, 19.6637], [7.3504, -4.2385, 17.5675], [8.9542, -4.2868, 15.3052], [5.7438, -4.203, 10.9265], [-2.4467, -1.4182, 21.9093], [8.139, 2.8249, 10.9183], [-3.2345, 0.074, 6.5309], [7.3714, 4.2468, 8.6632], [-3.2945, -2.7641, 6.5545], [-2.4581, -1.4165, 13.0436], [-1.5872, -0.0672, 2.1773], [-2.4614, -1.394, 8.7966], [-0.8494, -1.4409, 6.5565], [5.7624, 4.2959, 10.91], [-4.9018, 5.6606, 13.1663], [5.6647, -1.4177, 10.9258], [4.1406, 1.4066, 15.297], [4.9053, 0.0028, 8.6768], [4.0647, -1.3811, 15.3027], [-4.8531, -5.6264, 13.0228], [5.7509, 1.3741, 10.9215], [4.9135, -0.0065, 17.5454], [6.512, -0.038, 15.2986], [3.2916, 0.0517, 10.926], [4.8988, -2.8344, 13.1756], [5.642, 7.12, 10.9725], [-5.5976, 4.2211, 6.5048], [4.8961, -2.8352, 17.4672], [-5.7194, 1.5078, 6.5144], [-4.9022, 2.8331, 13.0421], [-4.0817, -7.1432, 10.9518], [-4.8783, 2.8341, 8.7263], [-3.2786, 2.8022, 6.4585], [3.3221, -2.7757, 19.6927], [2.4551, 1.4194, 13.1679], [3.2507, -0.0498, 19.6809], [-8.1293, -2.8305, 15.3003], [2.4614, 1.4006, 17.4163], [-8.1944, -5.5932, 15.3008], [2.4476, 1.4144, 4.3078], [-6.5046, -2.889, 10.9239], [-7.355, -4.2459, 17.5479], [-5.7297, -4.3018, 15.2946], [0.8563, 1.446, 19.6587], [2.4389, -1.384, 21.9132], [-6.565, 2.8342, 10.9082], [1.6797, 0.0094, 6.5553], [-7.3239, 4.2478, 8.6679], [1.6061, -2.7836, 6.5573], [2.4494, -1.4188, 13.0484], [-6.5109, 5.621, 10.9244], [2.4514, -1.412, 8.8028], [4.061, -1.4583, 6.5569], [0.8651, -1.3833, 2.1741], [0.0024, 5.663, 13.1633], [0.7704, 4.2412, 19.6665], [-0.7698, -4.2411, 6.5577], [0.0058, 5.6601, 17.4185], [-0.8432, -7.0376, 6.5642], [-0.0799, -5.71, 13.0362], [-8.9569, 1.3713, 10.9275], [-0.0267, -5.6611, 8.8297], [1.6006, -5.7055, 6.5628], [8.2016, 0.0422, 10.9267], [0.0014, 2.8259, 21.9128], [0.7595, 1.4057, 2.1783], [-0.8531, 4.241, 6.4482], [-0.0234, -8.4981, 8.6915], [-0.8375, 1.4807, 6.5581], [0.003, 2.8353, 13.0386], [0.8198, -7.1339, 10.9342], [-0.0148, 2.8581, 8.7897], [1.6103, 2.8091, 6.5625], [-1.6682, -8.4227, 11.002], [7.3556, 1.4195, 13.1743], [-1.7391, -5.6978, 10.9915], [-3.239, -2.8502, 15.297], [-2.4485, -4.2416, 8.6769], [-3.2946, -5.7296, 15.17], [-2.4445, 7.0729, 13.0405], [-1.6086, -2.8551, 10.9134], [-2.4767, -4.2876, 17.5117], [-0.8775, -4.3246, 15.2686], [-4.0446, -4.1637, 10.9093], [4.9119, 5.632, 13.1747], [-4.132, -1.3998, 10.918], [-5.674, 1.4177, 15.2978], [-4.9072, 0.0143, 8.6718], [-5.7518, -1.3742, 15.2975], [4.8981, -5.6646, 13.0481], [-4.0683, 1.3848, 10.9141], [-4.9103, -0.0001, 17.5433], [-3.2976, -0.0476, 15.2918], [-6.5071, 0.0412, 10.9248], [-2.4538, -7.0716, 8.7451], [-2.4454, 4.2493, 13.1079], [-4.9057, -2.8218, 8.7328], [4.9108, 2.8297, 4.3698], [-7.3539, 1.4055, 8.7457], [2.4391, -4.253, 13.1039], [2.4411, -7.0767, 8.7458], [2.4532, 4.2463, 13.1066], [0.0094, -0.0093, -0.0058], [0.0039, 0.0062, 13.1056], [-0.0002, -2.8286, 8.7385], [0.0016, 8.4911, 13.1029], [-2.441, 1.4102, 8.7533], [7.3581, -4.2486, 13.1096], [-2.4562, -1.4185, 17.4744], [-2.4444, -1.4189, 4.3671], [-4.9104, 5.6705, 8.7448], [4.9059, 0.0032, 13.1075], [4.9048, -2.8296, 8.7409], [2.4542, 1.4217, 8.7391], [-7.3507, -4.242, 13.1078], [2.4404, -1.419, 17.4686], [2.4555, -1.4214, 4.3748], [-0.0112, 5.6534, 8.7247], [-0.0021, -5.6644, 4.3758], [0.0016, 2.8291, 17.4774], [0.0745, 2.7729, 4.364], [7.3626, 1.4142, 8.7371], [-2.4615, -4.1531, 13.0956], [4.9104, 5.6585, 8.7321], [-4.9086, 0.0056, 13.1138]]}}}, {"form": 2, "energy, eV": {"r²SCAN": 0.04, "PBEsol": 0.0, "RPBE": 0.01}, "in r²SCAN": {"parts": [{"part": "Al vacancy", "site's multiplicity and symmetry": "18, .2"}, "Mo vacancy"], "the parts' distances from each other": [4.89], "its vibrations' entropy over form 1's, with thermal expansion, in k": 0.8, "its share of these defects at 300 °C": 0.42}}, {"form": 3, "energy, eV": {"r²SCAN": 0.07, "PBEsol": 0.06, "RPBE": 0.08}, "in r²SCAN": {"parts": [{"part": "Al vacancy", "site's multiplicity and symmetry": "18, .2"}, "Mo vacancy"], "the parts' distances from each other": [2.71], "its vibrations' entropy over form 1's, with thermal expansion, in k": 0.8, "its share of these defects at 300 °C": 0.19}}, {"form": 4, "energy, eV": {"r²SCAN": 0.42, "PBEsol": 0.42, "RPBE": 0.38}, "in r²SCAN": {"parts": [{"part": "Al vacancy", "site's multiplicity and symmetry": "12, 3."}, {"part": "Al vacancy", "site's multiplicity and symmetry": "12, 3."}, "Al on Mo's site"], "the parts' distances from each other, from an antisite's lattice site": [4.9, 2.83, 2.83]}}, {"form": 5, "energy, eV": {"r²SCAN": 1.82, "PBEsol": 1.72, "RPBE": 1.64}, "in r²SCAN": {"parts": ["Mo vacancy", "Mo vacancy", {"part": "Mo on Al's site", "site's multiplicity and symmetry": "12, 3.", "moment": 0.52}], "the parts' distances from each other, from an antisite's lattice site": [4.9, 2.83, 2.83]}}], "hops, with energies likewise": [{"hop": 1, "from form": 1, "to form": 4, "moves": ["Al goes 2.86 Å along about ⟨1-10⟩, from Al's site to Mo's site"], "saddle, eV": {"r²SCAN": 1.27, "PBEsol": 1.14, "RPBE": 1.07}}, {"hop": 2, "from form": 1, "to form": 4, "moves": ["Al goes 2.86 Å along about ⟨120⟩, from Al's site to Mo's site"], "saddle, eV": {"r²SCAN": 1.27, "PBEsol": 1.14, "RPBE": 1.06}}, {"hop": 3, "from form": 1, "to form": 5, "moves": ["Mo goes 2.86 Å along about ⟨1-10⟩, from Mo's site to Al's site"], "saddle, eV": {"r²SCAN": 3.68, "PBEsol": 3.51, "RPBE": 3.35}, "r²SCAN Vineyard prefactor from form 1, THz": 220.0}, {"hop": 4, "from form": 1, "to form": 5, "moves": ["Mo goes 2.89 Å along about ⟨120⟩, from Mo's site to Al's site"], "saddle, eV": {"r²SCAN": 3.71, "PBEsol": 3.56, "RPBE": 3.39}, "r²SCAN Vineyard prefactor from form 1, THz": 210.0}], "directions": {"in the basal plane": {"the hops in one period of r²SCAN's route, each in some orientation and sense": [4, 3, 1, 2], "limiting hop": {"r²SCAN": 4, "PBEsol": 4, "RPBE": 4}, "migration barrier, eV": {"r²SCAN": 3.71, "PBEsol": 3.56, "RPBE": 3.39, "spread": "0.31 eV, or 9% of their mean size"}, "activation energy, with its formation, eV": {"r²SCAN": 5.76, "PBEsol": 5.62, "RPBE": 5.11, "spread": "0.65 eV, or 12% of their mean size"}, "r²SCAN migration volume": 5.3, "rates": {"r²SCAN unstable mode, i THz": 4.3, "r²SCAN Vineyard prefactor from form 1, in the fixed cell, THz": 210.0, "prefactor with thermal expansion, as used, THz": 1200.0, "prefactor in a method with another limiting hop or lowest form, from r²SCAN's vibrations of those, with thermal expansion, as used, THz": {"PBEsol": 520.0}, "log10 of the passages over one such saddle each way, per second, over the number of defects in the lowest form": {"100 °C": {"r²SCAN": -35.0, "PBEsol": -33.3, "RPBE": -30.8, "spread": 4.2}, "300 °C": {"r²SCAN": -17.5, "PBEsol": -16.6, "RPBE": -14.8, "spread": 2.7}, "400 °C": {"r²SCAN": -12.7, "PBEsol": -11.9, "RPBE": -10.3, "spread": 2.4}}}, "log10 of the defect's own diffusion coefficient at 300 °C, in cm²/s": {"r²SCAN": -33.1, "PBEsol": -31.9, "RPBE": -30.4}, "limiting saddle, in r²SCAN": {"moving atoms": [{"element": "Mo", "off the straight line": 0.07, "neighbours": {"Al": "2 at 2.50, 2 at 2.60, 1 at 2.85, 2 at 2.88, 1 at 2.91"}, "moment": 0.99}], "structure": {"elements, in order": "Al159Mo31", "positions": [[-1.6856, 2.8346, 10.9216], [-3.2154, 5.6624, 15.292], [-2.4558, 4.2203, 8.6827], [-3.2953, 2.8735, 15.2906], [7.3513, -1.4189, 13.0427], [-1.6215, 5.6156, 10.9098], [-2.4477, 4.2429, 17.5349], [-0.8339, 4.1886, 15.2903], [-4.0686, 4.2751, 10.9243], [-4.9481, -2.84, 13.1948], [-4.1266, 7.0716, 10.9337], [4.1306, 4.2653, 6.5575], [-4.8853, -2.8276, 17.4305], [4.0409, 1.4805, 6.5501], [4.9022, 2.8278, 13.0526], [-4.0581, -1.4574, 19.6696], [4.8999, 2.8436, 8.7958], [6.5118, 2.7854, 6.5525], [3.3187, -8.4642, 10.9142], [-7.3473, 1.4169, 13.1525], [3.2229, -5.6655, 10.9168], [1.697, -2.851, 15.2902], [2.455, -4.2409, 8.6623], [1.5906, -5.6163, 15.2989], [2.4305, 7.0629, 13.0397], [3.2908, -2.8678, 10.9188], [2.4599, -4.2262, 17.5513], [4.0631, -4.2688, 15.3154], [0.8475, -4.1845, 10.8923], [2.4714, -7.0867, 13.1593], [3.2222, 2.8623, 10.9173], [1.7017, 5.6359, 15.3041], [2.4532, 4.2836, 8.68], [1.6139, 2.8482, 15.2953], [-7.3537, -1.4263, 13.0331], [3.3316, 5.6915, 10.9476], [2.4671, 4.2172, 17.5506], [4.0526, 4.1727, 15.3086], [0.8519, 4.3091, 10.9188], [-0.0061, 0.0087, 4.439], [0.7659, -1.3802, 10.8938], [-0.7683, 1.3881, 15.2889], [-0.0095, 0.0381, 8.6503], [-0.8818, -1.4495, 15.2546], [-0.0077, -0.0019, 21.7837], [0.8371, 1.4061, 10.9111], [-0.0067, -0.0366, 17.5238], [1.6001, -0.0679, 15.2824], [-1.5934, 0.0777, 10.8974], [0.0553, -2.8203, 13.1479], [0.7482, 7.0761, 10.9077], [-0.7553, 9.9017, 15.2953], [-0.0208, -2.8682, 17.3905], [-0.8297, 7.1154, 15.2922], [-0.0017, -2.8321, 4.3105], [0.8348, -1.4865, 19.6363], [0.0164, 8.4861, 17.5396], [1.6549, 8.4274, 15.2885], [-1.6201, -2.8039, 19.6539], [-2.4504, 1.4182, 13.1581], [-1.6841, -0.0088, 19.656], [6.5696, -2.837, 15.2946], [-2.4477, 1.4099, 17.4184], [6.5125, -5.6138, 15.2963], [-2.4133, 1.3985, 4.2765], [-1.6026, 2.779, 19.6579], [7.3456, -4.2327, 17.5549], [8.9406, -4.2837, 15.2966], [5.7471, -4.1993, 10.9244], [-2.4488, -1.4181, 21.9071], [8.1325, 2.823, 10.9201], [-3.2381, 0.0763, 6.5293], [7.3567, 4.248, 8.6675], [-3.2919, -2.7678, 6.5584], [-2.4406, -1.3614, 13.0301], [-1.6085, -0.0739, 2.1733], [-2.4502, -1.3902, 8.7954], [-0.8547, -1.4361, 6.5506], [5.7493, 4.303, 10.9204], [-4.9089, 5.6661, 13.1765], [5.6685, -1.4116, 10.9175], [4.1431, 1.3944, 15.3072], [4.9004, 0.0098, 8.6722], [4.0823, -1.3789, 15.3173], [-5.0678, -5.7116, 13.1249], [5.7485, 1.3769, 10.9211], [4.9429, -0.0205, 17.5905], [6.5168, -0.0309, 15.2926], [3.2892, 0.0602, 10.916], [4.8999, -2.8288, 13.1749], [5.6545, 7.1542, 10.9825], [-5.7292, 4.199, 6.5955], [4.9244, -2.7911, 17.5005], [-5.7186, 1.4834, 6.5175], [-4.8996, 2.8269, 13.0393], [-3.9371, -7.0266, 11.0926], [-4.8742, 2.8214, 8.7506], [-3.3238, 2.8489, 6.3904], [3.3824, -2.725, 19.7192], [2.4538, 1.4177, 13.1687], [3.2374, -0.0598, 19.6647], [-8.1388, -2.8214, 15.2879], [2.4704, 1.3747, 17.4104], [-8.2307, -5.5897, 15.3225], [2.4329, 1.4389, 4.3079], [-6.4758, -2.9302, 10.9235], [-7.3785, -4.2443, 17.5648], [-5.7897, -4.2776, 15.3444], [0.8549, 1.4261, 19.6538], [2.3831, -1.4029, 21.9289], [-6.5666, 2.8362, 10.9104], [1.6783, 0.0173, 6.5499], [-7.3766, 4.2558, 8.7044], [1.5991, -2.7808, 6.5435], [2.4603, -1.4116, 13.0439], [-6.5334, 5.6239, 10.9503], [2.4481, -1.4058, 8.7863], [4.0576, -1.4579, 6.5503], [0.8385, -1.3789, 2.1948], [0.0052, 5.6604, 13.1644], [0.7773, 4.2309, 19.6553], [-0.777, -4.2485, 6.5495], [0.0126, 5.6513, 17.4159], [-0.842, -7.0393, 6.5309], [0.1322, -5.7086, 12.9691], [-8.9459, 1.3652, 10.9221], [0.0495, -5.6789, 8.742], [1.6199, -5.6987, 6.5289], [8.2053, 0.0437, 10.921], [-0.0015, 2.8194, 21.9002], [0.734, 1.4122, 2.198], [-0.9226, 4.3442, 6.4086], [-0.0257, -8.5065, 8.6701], [-0.8772, 1.5289, 6.5395], [0.0037, 2.8319, 13.0446], [0.8856, -7.1652, 10.8662], [-0.0263, 2.881, 8.7846], [1.5671, 2.8452, 6.5522], [-1.6721, -8.3822, 10.9945], [7.3532, 1.4163, 13.1717], [-1.5704, -5.6924, 10.7742], [-3.1996, -2.8787, 15.243], [-2.4512, -4.2283, 8.6964], [-3.442, -5.6698, 15.4183], [-2.4459, 7.0721, 13.0459], [-1.5973, -2.898, 10.9566], [-2.4585, -4.2631, 17.5017], [-0.9521, -4.3717, 15.2078], [-3.9418, -4.2453, 11.0383], [4.9046, 5.6292, 13.1798], [-4.0856, -1.4875, 10.945], [-5.6735, 1.4266, 15.2814], [-4.8887, -0.0094, 8.6774], [-5.7469, -1.3476, 15.3001], [4.904, -5.654, 13.0545], [-4.0604, 1.35, 10.9159], [-4.8997, -0.0012, 17.5443], [-3.2952, -0.0445, 15.3001], [-6.4868, 0.0161, 10.9212], [-2.4295, -7.0929, 8.6878], [-2.4484, 4.2467, 13.113], [-4.8863, -2.8499, 8.7493], [4.9035, 2.834, 4.3769], [-7.3413, 1.399, 8.7437], [2.4558, -4.2474, 13.0987], [2.4749, -7.0819, 8.7147], [2.4505, 4.2362, 13.1109], [-0.0156, 0.0006, 0.0115], [0.0052, 0.0067, 13.0964], [-0.0026, -2.8192, 8.724], [0.0016, 8.4887, 13.1128], [-2.4518, 1.4357, 8.7289], [7.3567, -4.2507, 13.0995], [-2.4615, -1.4186, 17.4751], [-2.4471, -1.4219, 4.3652], [-4.961, 5.6626, 8.8004], [4.8971, -0.0015, 13.103], [4.8972, -2.8326, 8.7369], [2.4416, 1.4322, 8.7295], [-7.3715, -4.247, 13.1205], [2.4319, -1.4338, 17.4568], [2.4455, -1.4116, 4.377], [-0.0141, 5.658, 8.7218], [0.0077, -5.6679, 4.3558], [0.0092, 2.8133, 17.4778], [-0.0012, 2.8533, 4.3476], [7.3594, 1.414, 8.7362], [-2.4692, -5.6543, 13.1107], [4.9139, 5.6713, 8.7464], [-4.9021, -0.0135, 13.1158]]}}}, "along c": "The search found no route that advances without end."}, "for reference, copper's vacancy, calculated alike": {"migration barrier, eV": {"r²SCAN": 0.81, "PBEsol": 0.82, "RPBE": 0.69}, "activation energy, with its formation, eV": {"r²SCAN": 1.96, "PBEsol": 2.07, "RPBE": 1.68}}, "doubts": ["Some of these results are doubtful; see the notes after them."], "notes_on_the_results": {"doubts": ["The potential's search left paths untried or unsettled that might be lower.", "The search found other magnetic states, lower by up to 0.05 eV in r²SCAN. Their energies are used, but their structures weren't relaxed again. r²SCAN tends to overstate metals' magnetism."]}, "run_times": ["r²SCAN relaxation of the crystal, and its stresses in each functional, in our DFT code (12 atoms): 227 s on 16 vCPUs (AMD EPYC).", "r²SCAN relaxation in our DFT code (192 atoms): 8 s on one H200.", "r²SCAN single point, with a search for lower electronic states, in our DFT code (192 atoms): 25 s on one H200.", "PBEsol single point, with a search for lower electronic states, in our DFT code (192 atoms): 13 s on one H200.", "RPBE single point, with a search for lower electronic states, in our DFT code (192 atoms): 11 s on one H200.", "r²SCAN vibrations in our DFT code, 2 runs (192 atoms): 19 to 20 s each on one H200.", "search for forms and paths on a learned potential (190 atoms): 14,221 s on 16 vCPUs (AMD EPYC).", "r²SCAN single points on proposed structures in our DFT code, 3 runs (190 atoms): 8 to 25 s each on one H100.", "r²SCAN relaxation in our DFT code, 6 runs (190 atoms): 11 to 15 s each on one H100.", "r²SCAN climbing-image elastic band in our DFT code, 6 runs (190 atoms): 29 to 53 s each on one H100.", "r²SCAN single point, with a search for lower electronic states, in our DFT code, 9 runs (190 atoms): 21 to 36 s each on one H100.", "PBEsol single point, with a search for lower electronic states, in our DFT code, 9 runs (190 atoms): 14 to 21 s each on one H100.", "RPBE single point, with a search for lower electronic states, in our DFT code, 9 runs (190 atoms): 13 to 18 s each on one H100.", "r²SCAN vibrations, for some of the atoms, in our DFT code, 28 runs (190 atoms): 4,012 to 19,093 s each on 16 vCPUs (AMD EPYC, AMD EPYC 9755, AMD EPYC 9R45, Intel Xeon, Intel Xeon 6975P-C, Intel Xeon Platinum 8488C).", "r²SCAN vibrations, for some of the atoms, in our DFT code, 8 runs (190 atoms): 167 to 178 s each on one H100.", "search for forms and paths on a learned potential (190 atoms): 8,428 s on 32 vCPUs (AMD EPYC)."]}